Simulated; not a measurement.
{"formula": "FeRh6Ir", "space_group": "Fm-3m", "property": "orbital make-up of the electronic states", "method": {"name": "r²SCAN, with Löwdin's projections of the states", "program": "our DFT code", "known_error": "In our tests on 61 crystals, our DFT code and VASP agreed within 0.05 eV on a centre and 1 point on a share nine times in ten, but another choice of orbitals often changes a share by 10 to 60% of itself, and typically moves a centre by 0.1 eV, or by 0.3 for an early metal's d and 0.7 for a metal's p."}, "notes": ["Our DFT code projects the states on free atoms' orbitals, made orthogonal by Löwdin's method, and our own script averages over energy, so counts and shares are approximate.", "A shell's centre is the mean energy of the middle 80% of its filled states, over all its element's atoms, and its marks are the means around their 10% and 90% points. Its count includes its share of the bonds, so a formally empty shell has one too.", "Energies are from the Fermi level, and states are counted down to −12 eV. A shell may have gaps between its marks, so its centre is a mean and needn't be a level. Weight in a distant band can pull a mark far out, and the centre too.", "Densities of states are of both spins, and are converged to about 5%, except beside narrow peaks and in dips. Those at the Fermi level are averaged over about 0.1 eV, so beside a steep edge they take in its tail.", "The rest of the states lies in shells that aren't named, such as most elements' outer s, or in no orbital, as between the atoms. Most metals' empty p shells aren't projected on, so their neighbours' counts and shares take in part of that weight.", "These states are calculated without spin–orbit coupling, which would split Ir 5d.", "The remaining notes are on the crystal's structure and ground state.", "r²SCAN can give a metal moments that are too large, or that the real one lacks, and can choose the wrong order."], "caution": "The crystal's structure or ground state is in some doubt; see the notes after the results.", "structure": {"cell": {"a": 7.59}, "sites": [["Fe", "4a", 0, 0, 0], ["Rh", "24d", 0, 0.25, 0.25], ["Ir", "4b", 0.5, 0.5, 0.5]], "relaxed_in": "r²SCAN", "starting_structure": "a guess, made by putting other elements into another crystal's structure, and relaxing or resizing it with learned potentials"}, "values": {"filled_shells": {"Fe 3d": {"electrons_per_atom": 6.3, "centre_eV": -3.96, "lower_mark_eV": -5.6, "upper_mark_eV": -1.3}, "Rh 4d": {"electrons_per_atom": 8.2, "centre_eV": -3.06, "lower_mark_eV": -5.6, "upper_mark_eV": -0.7}, "Ir 5d": {"electrons_per_atom": 7.8, "centre_eV": -3.63, "lower_mark_eV": -5.9, "upper_mark_eV": -0.8}}, "states_at_the_fermi_level_per_eV_per_atom": 0.86, "mean_states_per_eV_per_atom_in_ranges_from_the_fermi_level": {"−1.5 to 0 eV": 1.21, "−0.3 to 0 eV": 0.95, "0 to 0.3 eV": 0.93, "0 to 1.5 eV": 1.12}, "shares_at_the_fermi_level_percent": {"Rh 4d": 72, "Ir 5d": 13, "Fe 3d": 7, "the rest": 8}, "states_at_the_fermi_level_per_eV_per_atom_of_its_element": {"Fe 3d": 0.45, "Rh 4d": 0.83, "Ir 5d": 0.92}}, "ground_state": {"method": "r²SCAN", "program": "our DFT code", "energy_above_hull_meV_per_atom": 0, "magnetic_order": "antiferromagnetic"}, "notes_on_the_results": {"notes": ["Within 1.5 eV of the Fermi level the density of states, per eV and atom and averaged over about 0.1 eV, is highest (1.52) at +1.10 eV. Within 1.5 eV of the Fermi level it is lowest (0.40) at the upper end of that range.", "The remaining notes are on the crystal's structure and ground state.", "In its magnetic order, a distortion strains the crystal by up to 0.2%, which is averaged out in the structure that is given."]}, "run_times": {"this_property": ["Our DFT code, r²SCAN single point with density of states (16 atoms, 245 k-points, 1,296-point k-mesh for the density of states, spin-polarised): 45 s on 16 vCPUs (AMD EPYC)."]}}